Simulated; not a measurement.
{"formula": "Al7S10", "space_group": "R32", "property": "surface energy and band edges", "of": {"face": "(2 1 -3 1)", "terminations": ["S (out of AlS2), with Al at 0.67 Å, S (out of AlS4) at 1.00 Å, half a plane of Al at 1.19 Å, AlS4 at 1.52 Å, S at 2.33 Å, Al (out of AlS2) at 2.58 Å, S at 2.92 Å, 2 Al at 3.04 Å, half a plane of S at 3.20 Å and 2 Al at 3.46 Å beneath it as cut", "half a plane of S, with 2 S (out of AlS2) at 0.52 Å, S at 0.68 Å, Al at 1.12 Å, Al at 1.45 Å, half a plane of Al at 1.90 Å, AlS3 (out of AlS4) at 2.17 Å, S at 2.95 Å, AlS (out of AlS2) at 3.11 Å and S at 3.36 Å beneath it as cut"]}, "method": {"name": "r²SCAN on a slab", "program": "dft"}, "notes": ["The cut isn't flat, but goes round some atoms.", "The cut breaks 4.7 Al–S (2.30 to 2.32 Å) bonds per nm², for the two new faces together.", "The slab's two sides differ, so its energy and stress are their means, and any pair of numbers is in the order of the terminations.", "The slab is bare and stoichiometric. A learned potential (PET-OMat) chose its cut.", "The remaining notes are on the crystal's structure and ground state.", "The gap in r²SCAN is typically 20 to 30% too narrow, by our tests."], "caution": "Some of these results are doubtful; see the notes after them.", "values": {"mean_surface_energy_J_per_m2": null, "ionisation_energy_eV": null, "electron_affinity_eV": null}, "structure": {"cell": {"a": 12.859, "c": 16.184}, "sites": [["Al", "6c", 0, 0, 0.0795], ["Al", "18f", 0.0087, 0.5931, 0.7491], ["Al", "18f", 0.0771, 0.8832, 0.273], ["S", "6c", 0, 0, 0.3213], ["S", "9d", 0.4255, 0, 0], ["S", "9e", 0.8112, 0, 0.5], ["S", "18f", 0.0325, 0.5694, 0.387], ["S", "18f", 0.0694, 0.1884, 0.135]], "relaxed_in": "r²SCAN", "starting_structure": "a guess, made by putting other elements into another crystal's structure, and relaxing or resizing it with learned potentials", "slab": {"atoms": 170, "thickness_A": 20.4, "surface_cell": {"a": 9.18, "b": 20.67, "gamma": 88.6}}}, "ground_state": {"method": "r²SCAN", "program": "dft", "energy_above_hull_meV_per_atom": 10, "magnetic_order": "none"}, "notes_on_the_results": {"notes": ["As cut, the slab has an electric field inside, from a polar cut or from charge that passes between its sides, and it wasn't relaxed. Another termination of this face needn't have one. Such a field tilts a slab's levels, and makes its energy depend on its thickness. So its figures are unreliable, and none is given as a value."], "on_the_method": {"known_error": "None applies, since it gives no value."}}, "run_times": {"this_property": ["The learned potential PET-OMat, first guess at the structure, which DFT may not use (34 atoms): 10 s on 4 vCPUs (AMD EPYC).", "The learned potential PET-OMat, screening and relaxations of candidate slabs, 5 runs: from 89 s (at most 128 atoms, 1 face) to 4.8 min (at most 128 atoms, 10 faces) on 16 vCPUs, summing to 13 min.", "r²SCAN single point, 19 runs: from 11 s (68 atoms, 2 k-points, cell with vacuum) to 8.8 min (170 atoms, 18 k-points, cell with vacuum) on 16 vCPUs, summing to 36 min.", "r²SCAN single point, 4 runs (34 atoms): from 21 s (24 k-points) to 34 s (18 k-points) on 4 vCPUs, summing to 1.8 min.", "r²SCAN relaxation in a fixed cell, 7 runs (cell with vacuum): from 35 s (68 atoms, 4 k-points, 6 steps) to 5.0 min (170 atoms, 8 k-points, 6 steps) on 16 vCPUs (AMD EPYC), summing to 15 min.", "r²SCAN single point with band energies, 3 runs (cell with vacuum): from 1.8 min (102 atoms, 6 k-points, bands at 14 k-points) to 9.2 min (170 atoms, 18 k-points, bands at 10 k-points) on 16 vCPUs (AMD EPYC), summing to 16 min.", "r²SCAN single point with band energies, 2 runs (34 atoms, bands at 1 k-point): 8 s (2×2×2 k-mesh) and 15 s (3×3×3 k-mesh) on 4 vCPUs (AMD EPYC).", "HSE06 single point with band energies (34 atoms, 2×2×2 k-mesh, bands at 2 k-points): 36 s on 16 vCPUs (AMD EPYC).", "HSE06 single point, 3 runs (cell with vacuum): from 45 s (68 atoms, 2 k-points) to 4.1 min (102 atoms, 3 k-points) on 16 vCPUs (AMD EPYC), summing to 6.4 min.", "Together these used 23 vCPU-hours.", "These runs were for 5 cuts of its faces together."]}}